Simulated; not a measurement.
{"material": "P-42₁m BaSe₃(101) on P6₃/mmc InSe(0001)", "family": "junctions of semiconductors and insulators", "design": {"substrate": "InSe", "film": "BaSe3", "fit": 1}, "method": "One abrupt interface between two stoichiometric slabs in vacuum, at 0 K, with the film strained to the substrate. Indices are on the axes of each space group's standard setting. Each crystal was relaxed beforehand in r²SCAN+rVV10 in VASP. The learned potential PET-MAD ranked its faces and endings, and with D3 chose the arrangement, and but for magnetic metals and some other magnets set the film's thinning and inner displacements and each slab's far face, which DFT holds as they are. r²SCAN+rVV10 in our DFT code (PAW, 480 eV, dipole correction) relaxed up to 6 Å on each side of the interface, and the same atoms of each slab alone, for up to three pairs of endings. The values are those of the pair with the highest work of separation less the cost of its two cuts, which is the potential's less what the bare slabs gain in DFT. Band edges are those of the unstrained bulk crystals in HSE06, plus any spin–orbit shift from r²SCAN in VASP, lined up by the atoms' potentials in each slab's middle, and followed to the interface along any field there.", "check_against_measurements": {"summary": "The valence offsets were compared with published measurements on 103 pairs, whatever face was measured, and the conduction offsets on 40, many of them derived from measured gaps. They were 0.91 and 0.93 eV off (root mean square). Half of the valence offsets were within 0.38 eV, but 19 missed by over 1 eV, and the worst by 3.9 eV. Sorted afterwards, those with a face that is said to be made neutral by a partly filled plane, or with a warning of a field, did no better than predicting no change, and those with a gap of over 6 eV were about 1.2 eV off. The work and the dipole are unchecked. About a fifth of the library was added after this comparison: most of its magnets, ordered alloys and semimetals, every crystal of over 24 atoms, and those with Pr, Nd or a noble gas.", "properties": {"valence offset": {"bar": "missed, with a mean error in a change of 0.92 eV, against a bar of 0.35 and 1.76 for predicting no change", "least_change_taken_as_resolved": "0.95 eV"}, "conduction offset": {"bar": "missed, with a mean error in a change of 0.70 eV, against a bar of 0.35 and 1.42 for predicting no change", "least_change_taken_as_resolved": "0.95 eV"}}}, "warnings": ["Nothing tests how far the two crystals would react in time, or whether this interface could be grown. Other faces, endings or oxygen contents can give very different values."], "substrate": {"formula": "InSe", "space_group": "P6_3/mmc", "lattice_lengths_A": [4.026, 4.026, 16.911], "face": "(0001)", "cells_in_the_ending": 1, "outer_planes_before_relaxing": "Se, In at 1.3 Å", "on_the_relaxed_bare_face": "each element's outermost atom lies at a depth of 0.0 Å for Se and 1.3 Å for In", "hse06_gap_eV": 1.12, "r2scan_rvv10_gap_without_spin_orbit_coupling_eV": 0.81, "spin_orbit_coupling_included": true, "bare_ionisation_energy_eV": 5.69, "bare_electron_affinity_eV": 4.57}, "film": {"formula": "BaSe3", "space_group": "P-42_1m", "lattice_lengths_A": [7.308, 7.308, 4.229], "face": "(101)", "cells_in_the_ending": 1, "outer_planes_before_relaxing": "Se, Ba at 0.6 Å, Se₂ at 1.3 Å, Se₂ at 1.8 Å", "on_the_relaxed_bare_face": "each element's outermost atom lies at a depth of 0.0 Å for Se and 1.0 Å for Ba", "note": "The lattice lengths are the unstrained crystal's, and the bare levels the strained film's.", "hse06_gap_eV": 1.86, "r2scan_rvv10_gap_without_spin_orbit_coupling_eV": 1.33, "spin_orbit_coupling_included": true, "bare_ionisation_energy_eV": 5.09, "bare_electron_affinity_eV": 3.23}, "fit": "1 cell of BaSe₃(101) on 4 of InSe(0001), with [010] along [1-100], in 56.1 Å² and 104 atoms; the film is strained by −4.6% and −4.6% in the plane and +3.9% along its normal", "values": {"valence_offset_eV": 0.51, "conduction_offset_eV": 1.24, "work_of_separation_J_per_m2": 0.28, "shortest_distance_across_A": 3.08, "interface_dipole_eV": -0.1, "alignment": "staggered (type II), with the lower conduction edge in InSe and the higher valence edge in BaSe₃"}, "standard_errors": {}, "definitions": {"valence_offset_eV": "The film's valence edge less the substrate's.", "conduction_offset_eV": "The film's conduction edge less the substrate's.", "work_of_separation_J_per_m2": "The energy to part the interface into two relaxed slabs, with the film still strained.", "shortest_distance_across_A": "The shortest distance between an atom of the substrate and one of the film.", "interface_dipole_eV": "How far joining raises the film's levels against the substrate's, from where a common vacuum level puts them."}, "search": ["the learned potential PET-MAD, with D3's dispersion, relaxed 32 placings, and has a work of separation of 0.31 J/m² for this one", "InSe ends, before relaxing and in one cell of its face, in Se, In at 1.3 Å", "BaSe₃ ends, before relaxing and in one cell of its face, in Se, Ba at 0.6 Å, Se₂ at 1.3 Å, Se₂ at 1.8 Å"], "other_endings": [], "bonding": "shortest distance across 3.08 Å (Se–Se, the film's atom first); contacts within 1.17 times their covalent radii and 0.7 Å of both atoms' shortest: Ba–Se 1.8 per nm² at 3.50 Å", "structure": {"cell_A": [[0.0, 6.973, 0.0], [-8.051, 0.0, 0.0], [0.0, 0.0, 64.0]], "symbols": "Se In In Se Se In In Se Se In In Se Se In In Se Se In In Se Se In In Se Se In In Se Se In In Se Se In In Se Se In In Se Se In In Se Se In In Se Se Ba Se Se Se Se Ba Se Se Ba Se Se Se Se Ba Se Se Ba Se Se Se Se Ba Se Se Ba Se Se Se Se Ba Se Se Ba Se Se Se Se Ba Se Se Ba Se Se Se Se Ba Se Se Ba Se Se Se Se Ba Se", "substrate_atoms": 48, "positions_from_the_learned_potential_A": [[-4.02, 2.33, 6.55], [-2.01, 1.17, 7.82], [-2.01, 1.16, 10.62], [-4.03, 2.32, 11.88], [-2.01, 1.16, 15.01], [-4.03, 2.32, 16.28], [-4.03, 2.32, 19.07], [-2.01, 1.16, 20.34], [-4.03, 2.32, 23.47], [-2.01, 1.17, 24.71], [-2.06, 1.19, 27.5], [-4.03, 2.31, 28.85], [-6.03, 5.82, 6.55], [-4.02, 4.66, 7.82], [-4.03, 4.65, 10.62], [-6.04, 5.81, 11.88], [-4.03, 4.65, 15.01], [-6.04, 5.81, 16.28], [-6.04, 5.81, 19.07], [-4.03, 4.65, 20.34], [-6.04, 5.81, 23.47], [-4.03, 4.65, 24.75], [-4.03, 4.62, 27.56], [-6.02, 5.8, 28.88], [-8.04, 2.33, 6.55], [-6.03, 1.17, 7.82], [-6.04, 1.16, 10.62], [0.0, 2.32, 11.88], [-6.04, 1.16, 15.01], [0.0, 2.32, 16.28], [0.0, 2.32, 19.07], [-6.04, 1.16, 20.34], [0.0, 2.32, 23.47], [-6.04, 1.16, 24.73], [-5.98, 1.12, 27.54], [-8.04, 2.33, 28.74], [-2.01, 5.82, 6.55], [-8.05, 4.66, 7.82], [0.0, 4.65, 10.62], [-2.01, 5.81, 11.88], [0.0, 4.65, 15.01], [-2.01, 5.81, 16.28], [-2.01, 5.81, 19.07], [0.0, 4.65, 20.34], [-2.01, 5.81, 23.47], [-8.05, 4.65, 24.71], [-7.99, 4.69, 27.5], [-1.98, 5.84, 28.74], [-4.08, 0.91, 57.45], [-6.76, 6.46, 56.44], [-7.11, 3.06, 55.92], [-1.69, 5.12, 56.02], [-0.88, 1.6, 55.58], [-3.5, 6.59, 55.56], [-3.7, 2.94, 54.78], [-6.55, 4.36, 54.02], [-6.04, 0.9, 53.49], [-0.83, 6.44, 52.91], [-1.09, 3.0, 52.2], [-3.64, 5.08, 52.08], [-2.95, 1.6, 51.75], [-5.5, 6.48, 51.65], [-5.82, 2.96, 50.96], [-0.59, 4.35, 50.32], [-0.01, 0.88, 49.72], [-2.82, 6.46, 49.09], [-3.13, 3.02, 48.41], [-5.67, 5.08, 48.3], [-4.97, 1.6, 47.95], [-7.52, 6.48, 47.85], [-7.84, 2.96, 47.16], [-2.61, 4.35, 46.52], [-2.03, 0.88, 45.91], [-4.84, 6.46, 45.29], [-5.15, 3.02, 44.61], [-7.69, 5.08, 44.5], [-6.99, 1.6, 44.15], [-1.49, 6.48, 44.05], [-1.81, 2.96, 43.36], [-4.63, 4.35, 42.72], [-4.05, 0.88, 42.11], [-6.86, 6.46, 41.49], [-7.17, 3.02, 40.81], [-1.65, 5.08, 40.7], [-0.96, 1.6, 40.34], [-3.51, 6.48, 40.25], [-3.83, 2.96, 39.55], [-6.65, 4.35, 38.91], [-6.07, 0.88, 38.31], [-0.83, 6.46, 37.68], [-1.14, 3.02, 37.0], [-3.7, 5.07, 36.89], [-2.99, 1.6, 36.6], [-5.56, 6.47, 36.46], [-5.82, 2.94, 35.68], [-0.61, 4.38, 35.14], [-0.1, 0.87, 34.57], [-2.98, 6.44, 33.91], [-3.18, 3.05, 33.2], [-5.78, 5.08, 33.03], [-4.99, 1.61, 32.64], [-7.58, 6.55, 32.67], [-7.95, 2.98, 32.1], [-2.64, 4.44, 31.34]], "relaxed_positions_A": [[-4.02, 2.33, 6.55], [-2.01, 1.17, 7.82], [-2.01, 1.16, 10.62], [-4.03, 2.32, 11.88], [-2.01, 1.16, 15.01], [-4.03, 2.32, 16.28], [-4.03, 2.32, 19.07], [-2.01, 1.16, 20.34], [-4.03, 2.32, 23.47], [-2.01, 1.17, 24.72], [-2.05, 1.22, 27.49], [-4.03, 2.32, 28.84], [-6.03, 5.82, 6.55], [-4.02, 4.66, 7.82], [-4.03, 4.65, 10.62], [-6.04, 5.81, 11.88], [-4.03, 4.65, 15.01], [-6.04, 5.81, 16.28], [-6.04, 5.81, 19.07], [-4.03, 4.65, 20.34], [-6.04, 5.81, 23.47], [-4.03, 4.65, 24.76], [-4.02, 4.64, 27.57], [-6.02, 5.82, 28.85], [-8.04, 2.33, 6.55], [-6.03, 1.17, 7.82], [-6.04, 1.16, 10.62], [0.0, 2.32, 11.88], [-6.04, 1.16, 15.01], [0.0, 2.32, 16.28], [0.0, 2.32, 19.07], [-6.04, 1.16, 20.34], [0.0, 2.32, 23.47], [-6.04, 1.16, 24.74], [-5.98, 1.14, 27.52], [-8.03, 2.34, 28.72], [-2.01, 5.82, 6.55], [-8.05, 4.66, 7.82], [0.0, 4.65, 10.62], [-2.01, 5.81, 11.88], [0.0, 4.65, 15.01], [-2.01, 5.81, 16.28], [-2.01, 5.81, 19.07], [0.0, 4.65, 20.34], [-2.01, 5.81, 23.47], [-8.05, 4.65, 24.72], [-8.0, 4.71, 27.5], [-1.97, 5.87, 28.72], [-4.06, 0.89, 57.45], [-6.75, 6.43, 56.44], [-7.09, 3.03, 55.92], [-1.67, 5.09, 56.02], [-0.86, 1.57, 55.58], [-3.48, 6.57, 55.56], [-3.68, 2.91, 54.78], [-6.53, 4.33, 54.02], [-6.02, 0.87, 53.49], [-0.81, 6.42, 52.91], [-1.08, 2.98, 52.2], [-3.63, 5.05, 52.08], [-2.93, 1.58, 51.75], [-5.48, 6.46, 51.65], [-5.8, 2.93, 50.96], [-0.58, 4.33, 50.32], [0.01, 0.86, 49.72], [-2.8, 6.43, 49.09], [-3.12, 3.0, 48.41], [-5.65, 5.05, 48.3], [-4.95, 1.58, 47.95], [-7.5, 6.46, 47.85], [-7.82, 2.93, 47.16], [-2.6, 4.33, 46.52], [-2.01, 0.86, 45.91], [-4.82, 6.43, 45.29], [-5.14, 3.0, 44.61], [-7.67, 5.05, 44.5], [-6.97, 1.58, 44.15], [-1.47, 6.46, 44.05], [-1.79, 2.93, 43.36], [-4.61, 4.33, 42.72], [-4.03, 0.86, 42.11], [-6.84, 6.43, 41.49], [-7.16, 3.0, 40.81], [-1.64, 5.05, 40.7], [-0.94, 1.58, 40.34], [-3.49, 6.46, 40.25], [-3.81, 2.93, 39.55], [-6.63, 4.33, 38.91], [-6.05, 0.86, 38.31], [-0.81, 6.43, 37.68], [-1.12, 3.0, 37.0], [-3.71, 5.07, 36.88], [-2.99, 1.59, 36.59], [-5.58, 6.46, 36.44], [-5.83, 2.94, 35.71], [-0.63, 4.36, 35.13], [-0.1, 0.84, 34.58], [-2.99, 6.42, 33.93], [-3.17, 3.03, 33.22], [-5.8, 5.1, 32.98], [-4.96, 1.6, 32.63], [-7.65, 6.52, 32.67], [-7.95, 2.94, 32.17], [-2.64, 4.39, 31.34]], "largest_force_eV_per_A": 0.064}, "notes_on_the_results": {"warnings": ["In the slab of BaSe₃, the elements' potentials have shifted from the bulk's by amounts that differ by 0.32 eV, and their mean places its edges."]}, "run_times": ["structure search with the learned potential PET-MAD and D3 (104 atoms): 109 s on 16 vCPUs (AMD EPYC).", "r²SCAN+rVV10 potentials and edges of a bulk crystal in our DFT code, 2 runs (8 atoms): 6 to 8 s each on 16 vCPUs (AMD EPYC, Intel Xeon).", "HSE06 band edges of a bulk crystal in our DFT code, 2 runs (8 atoms): 14 to 23 s each on 16 vCPUs (AMD EPYC, Intel Xeon).", "r²SCAN+rVV10 relaxation of a slab in our DFT code, 3 runs (48 to 104 atoms): 33 to 193 s each on 16 vCPUs (AMD EPYC, Intel Xeon).", "r²SCAN+rVV10 single point of a slab in our DFT code, 3 runs (48 to 104 atoms): 44 to 562 s each on 16 vCPUs (AMD EPYC, Intel Xeon)."]}